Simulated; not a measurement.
{"material": "P4₂/mnm SnO₂(100) on F-43m YPtSb(110)", "family": "junctions of semiconductors and insulators", "design": {"substrate": "YPtSb", "film": "SnO2", "fit": 1}, "method": "One abrupt interface between two stoichiometric slabs in vacuum, at 0 K, with the film strained to the substrate. Indices are on the axes of each space group's standard setting. Each crystal was relaxed beforehand in r²SCAN+rVV10 in VASP. The learned potential PET-MAD ranked its faces and endings, and with D3 chose the arrangement, and but for magnetic metals and some other magnets set the film's thinning and inner displacements and each slab's far face, which DFT holds as they are. r²SCAN+rVV10 in our DFT code (PAW, 480 eV, dipole correction) relaxed up to 6 Å on each side of the interface, and the same atoms of each slab alone, for up to three pairs of endings. The values are those of the pair with the highest work of separation less the cost of its two cuts, which is the potential's less what the bare slabs gain in DFT. Band edges are those of the unstrained bulk crystals in HSE06, plus any spin–orbit shift from r²SCAN in VASP, lined up by the atoms' potentials in each slab's middle, and followed to the interface along any field there.", "check_against_measurements": {"summary": "The valence offsets were compared with published measurements on 103 pairs, whatever face was measured, and the conduction offsets on 40, many of them derived from measured gaps. They were 0.91 and 0.93 eV off (root mean square). Half of the valence offsets were within 0.38 eV, but 19 missed by over 1 eV, and the worst by 3.9 eV. Sorted afterwards, those with a face that is said to be made neutral by a partly filled plane, or with a warning of a field, did no better than predicting no change, and those with a gap of over 6 eV were about 1.2 eV off. The work and the dipole are unchecked. About a fifth of the library was added after this comparison: most of its magnets, ordered alloys and semimetals, every crystal of over 24 atoms, and those with Pr, Nd or a noble gas.", "properties": {"valence offset": {"bar": "missed, with a mean error in a change of 0.92 eV, against a bar of 0.35 and 1.76 for predicting no change", "least_change_taken_as_resolved": "0.95 eV"}, "conduction offset": {"bar": "missed, with a mean error in a change of 0.70 eV, against a bar of 0.35 and 1.42 for predicting no change", "least_change_taken_as_resolved": "0.95 eV"}}}, "known_limit": "Our DFT code often warns that a k-mesh, which is shifted off Γ, lacks the crystal's symmetry. For 107 bulk crystals with that warning, the HSE06 gaps were within 0.1 eV of VASP's. Its effect on the slabs is untested.", "warnings": ["Nothing tests how far the two crystals would react in time, or whether this interface could be grown. Other faces, endings or oxygen contents can give very different values."], "caution": "Some of these results are doubtful; see the notes after them.", "substrate": {"formula": "YPtSb", "space_group": "F-43m", "lattice_lengths_A": [6.566, 6.566, 6.566], "face": "(110)", "cells_in_the_ending": 1, "outer_planes_before_relaxing": "YPtSb, YPtSb at 2.3 Å", "on_the_relaxed_bare_face": "each element's outermost atom lies at a depth of 0.0 Å for Sb, 0.1 Å for Y and 0.3 Å for Pt", "hse06_gap_eV": 0.64, "r2scan_rvv10_gap_without_spin_orbit_coupling_eV": 0.53, "spin_orbit_coupling_included": true, "bare_ionisation_energy_eV": 3.65, "bare_electron_affinity_eV": 3.01}, "film": {"formula": "SnO2", "space_group": "P4_2/mnm", "lattice_lengths_A": [4.752, 4.752, 3.205], "face": "(100)", "cells_in_the_ending": 1, "outer_planes_before_relaxing": "O, Sn at 0.9 Å, O at 1.8 Å, O at 2.4 Å", "on_the_relaxed_bare_face": "each element's outermost atom lies at a depth of 0.0 Å for O and 1.0 Å for Sn", "note": "The lattice lengths are the unstrained crystal's, and the bare levels the strained film's.", "hse06_gap_eV": 2.85, "r2scan_rvv10_gap_without_spin_orbit_coupling_eV": 1.75, "spin_orbit_coupling_included": true, "bare_ionisation_energy_eV": 9.13, "bare_electron_affinity_eV": 6.28}, "fit": "2 cells of SnO₂(100) on 1 of YPtSb(110), with [010] along [1-10], in 30.5 Å² and 78 atoms; the film is strained by +2.4% and −2.3% in the plane and +0.2% along its normal", "values": {"valence_offset_eV": -3.43, "conduction_offset_eV": -1.22, "work_of_separation_J_per_m2": 1.92, "shortest_distance_across_A": 2.04, "interface_dipole_eV": 2.05, "alignment": "a broken gap (type III), with the lower conduction edge in SnO₂ and the higher valence edge in YPtSb"}, "standard_errors": {"valence_offset_eV": 0.2, "conduction_offset_eV": 0.2, "interface_dipole_eV": 0.2}, "definitions": {"valence_offset_eV": "The film's valence edge less the substrate's.", "conduction_offset_eV": "The film's conduction edge less the substrate's.", "work_of_separation_J_per_m2": "The energy to part the interface into two relaxed slabs, with the film still strained.", "shortest_distance_across_A": "The shortest distance between an atom of the substrate and one of the film.", "interface_dipole_eV": "How far joining raises the film's levels against the substrate's, from where a common vacuum level puts them.", "standard_errors": "Rough allowances for tied endings, a field in a slab, charge in r²SCAN's bands or a semimetal's gap on the k-mesh. They aren't statistical, and leave out the method's own error."}, "search": ["the learned potential PET-MAD, with D3's dispersion, relaxed 32 placings, and has a work of separation of 1.95 J/m² for this one", "YPtSb ends, before relaxing and in one cell of its face, in YPtSb, YPtSb at 2.3 Å", "SnO₂ ends, before relaxing and in one cell of its face, in O, Sn at 0.9 Å, O at 1.8 Å, O at 2.4 Å"], "other_endings": [], "bonding": "shortest distance across 2.04 Å (O–Sb, the film's atom first); contacts within 1.17 times their covalent radii and 0.7 Å of both atoms' shortest: O–Sb 3.3 per nm² at 2.04 Å, O–Y 6.6 per nm² at 2.12–2.30 Å, Sn–Pt 3.3 per nm² at 2.74 Å", "structure": {"cell_A": [[4.643, 0.0, 0.0], [0.0, 6.566, 0.0], [0.0, 0.0, 56.0]], "symbols": "Y Pt Sb Y Pt Sb Y Pt Sb Y Pt Sb Y Pt Sb Y Pt Sb Y Pt Sb Y Pt Sb Y Pt Sb Y Pt Sb O Sn O O Sn O O Sn O O Sn O O Sn O O Sn O O Sn O O Sn O O Sn O O Sn O O Sn O O Sn O O Sn O O Sn O O Sn O O Sn O", "substrate_atoms": 30, "positions_from_the_learned_potential_A": [[2.32, 3.27, 7.35], [0.0, 4.96, 7.55], [2.32, 6.56, 7.25], [0.0, 0.02, 9.67], [2.32, 1.68, 9.65], [4.64, 3.27, 9.68], [2.32, 3.28, 11.99], [0.0, 4.92, 11.99], [2.32, 0.0, 11.99], [0.0, 6.57, 14.31], [2.32, 1.64, 14.31], [0.0, 3.28, 14.31], [2.32, 3.28, 16.64], [0.0, 4.92, 16.64], [2.32, 0.0, 16.64], [0.0, 0.0, 18.96], [2.32, 1.64, 18.96], [0.0, 3.28, 18.96], [2.32, 3.28, 21.28], [0.0, 4.92, 21.28], [2.32, 6.57, 21.28], [0.0, 0.0, 23.6], [2.32, 1.64, 23.6], [0.0, 3.28, 23.6], [2.32, 3.34, 25.84], [4.63, 4.94, 25.96], [2.33, 0.06, 25.99], [4.64, 6.47, 28.42], [2.31, 1.73, 28.2], [0.01, 3.11, 28.02], [3.09, 1.88, 48.75], [3.69, 3.53, 47.74], [0.13, 1.88, 46.87], [2.38, 3.53, 46.2], [1.44, 1.88, 45.32], [0.52, 3.53, 44.41], [2.85, 1.88, 43.86], [3.75, 3.52, 42.95], [4.63, 1.89, 42.01], [2.31, 3.53, 41.5], [1.43, 1.88, 40.57], [0.55, 3.52, 39.63], [2.87, 1.88, 39.12], [3.75, 3.52, 38.19], [4.63, 1.89, 37.25], [2.31, 3.53, 36.74], [1.43, 1.88, 35.81], [0.52, 3.51, 34.9], [2.8, 1.87, 34.26], [3.73, 3.5, 33.46], [0.09, 1.97, 32.43], [2.43, 3.58, 31.76], [1.6, 1.78, 30.88], [0.46, 4.49, 29.47], [3.09, 5.17, 48.75], [3.69, 0.24, 47.74], [0.13, 5.17, 46.87], [2.38, 0.24, 46.2], [1.44, 5.17, 45.32], [0.52, 0.24, 44.41], [2.85, 5.17, 43.86], [3.75, 0.24, 42.95], [4.63, 5.17, 42.01], [2.31, 0.25, 41.5], [1.43, 5.17, 40.57], [0.55, 0.24, 39.63], [2.87, 5.16, 39.12], [3.75, 0.24, 38.19], [4.63, 5.17, 37.25], [2.31, 0.25, 36.74], [1.43, 5.17, 35.81], [0.53, 0.26, 34.87], [2.79, 5.18, 34.28], [3.81, 0.27, 33.41], [0.04, 5.11, 32.66], [2.48, 0.18, 31.86], [1.34, 5.17, 31.22], [0.31, 0.18, 30.5]], "relaxed_positions_A": [[2.32, 3.27, 7.35], [0.0, 4.96, 7.55], [2.32, 6.56, 7.25], [0.0, 0.02, 9.67], [2.32, 1.68, 9.65], [4.64, 3.27, 9.68], [2.32, 3.28, 11.99], [0.0, 4.92, 11.99], [2.32, 0.0, 11.99], [0.0, 6.57, 14.31], [2.32, 1.64, 14.31], [0.0, 3.28, 14.31], [2.32, 3.28, 16.64], [0.0, 4.92, 16.64], [2.32, 0.0, 16.64], [0.0, 0.0, 18.96], [2.32, 1.64, 18.96], [0.0, 3.28, 18.96], [2.32, 3.28, 21.28], [0.0, 4.92, 21.28], [2.32, 6.57, 21.28], [0.0, 0.0, 23.6], [2.32, 1.64, 23.6], [0.0, 3.28, 23.6], [2.31, 3.34, 25.87], [4.63, 4.93, 25.93], [2.31, 0.03, 25.99], [4.59, 6.44, 28.43], [2.28, 1.7, 28.2], [-0.01, 3.11, 28.03], [3.14, 1.87, 48.74], [3.74, 3.51, 47.72], [0.18, 1.87, 46.86], [2.43, 3.52, 46.19], [1.49, 1.87, 45.31], [0.58, 3.51, 44.4], [2.9, 1.87, 43.84], [3.8, 3.51, 42.93], [4.68, 1.88, 42.0], [2.36, 3.52, 41.49], [1.48, 1.87, 40.55], [0.6, 3.51, 39.62], [2.92, 1.87, 39.11], [3.8, 3.51, 38.17], [4.68, 1.88, 37.24], [2.36, 3.52, 36.73], [1.48, 1.87, 35.79], [0.56, 3.5, 34.91], [2.86, 1.86, 34.27], [3.78, 3.5, 33.44], [0.13, 1.95, 32.44], [2.45, 3.56, 31.78], [1.65, 1.75, 30.87], [0.32, 4.45, 29.53], [3.14, 5.16, 48.74], [3.74, 0.23, 47.72], [0.18, 5.16, 46.86], [2.43, 0.23, 46.19], [1.49, 5.16, 45.31], [0.58, 0.23, 44.4], [2.9, 5.16, 43.84], [3.8, 0.23, 42.93], [4.68, 5.16, 42.0], [2.36, 0.23, 41.49], [1.48, 5.15, 40.55], [0.6, 0.23, 39.62], [2.92, 5.15, 39.11], [3.8, 0.23, 38.17], [4.68, 5.16, 37.24], [2.36, 0.23, 36.73], [1.48, 5.15, 35.79], [0.57, 0.25, 34.88], [2.86, 5.17, 34.3], [3.86, 0.26, 33.39], [0.11, 5.1, 32.66], [2.49, 0.16, 31.9], [1.38, 5.15, 31.17], [0.33, 0.18, 30.5]], "largest_force_eV_per_A": 0.027}, "notes_on_the_results": {"warnings": ["The slab of SnO₂ carries a field, by which its levels are put 0.22 eV lower at the interface than in its middle. The values are less sure for that.", "In r²SCAN's narrower gaps the two crystals' bands overlap, so charge that passes between them may make the offsets too small.", "The crystals have begun to react or mix, and the values include that. These atoms have lost at least half of their shortest bonds to their own crystal, and are bonded to the other: 1 O of SnO₂ (from Sn to Sb)."]}, "run_times": ["structure search with the learned potential PET-MAD and D3 (78 atoms): 111 s on 16 vCPUs (AMD EPYC).", "r²SCAN+rVV10 potentials and edges of a bulk crystal in our DFT code, 2 runs (3 to 6 atoms): 6 s each on 16 vCPUs (AMD EPYC, Intel Xeon).", "HSE06 band edges of a bulk crystal in our DFT code, 2 runs (3 to 6 atoms): 5 to 9 s each on 16 vCPUs (AMD EPYC).", "r²SCAN+rVV10 relaxation of a slab in our DFT code, 3 runs (30 to 78 atoms): 68 to 462 s each on 16 vCPUs (Intel Xeon).", "r²SCAN+rVV10 single point of a slab in our DFT code, 3 runs (30 to 78 atoms): 24 to 122 s each on 16 vCPUs (Intel Xeon)."]}